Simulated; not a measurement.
{"series": "Wet etching by HF with H₃PO₄, with 3 further water molecules: Si(NH₂)₃ bound to N", "what_changes": "the group that leaves", "about": "These values are gathered from the members' own records, and the series may have further members that aren't given here. A pair of members is compared in the methods that have both. The methods disagree on it if two put it in opposite orders, each by more than any stated margin, and it's otherwise too close to tell if one is within that margin. Signs are counted likewise. A percentage is null where the mean size is within the margin. Agreement between methods doesn't show that they're right.", "quantities": [{"quantity": "the free-energy barrier at 25 °C, in kJ/mol, as the largest rise from the separate reactants, their complex or an intermediate", "methods_and_checks": ["Each cluster is a free molecule, whose name gives the bond that breaks after a dash, or as atoms 1 and 2 of its SMILES, and one step's rate isn't a film's etch rate. The functionals' values are def2-TZVPD single points by PySCF 2.15.1, in SMD water unless another continuum is named, on B3LYP-D4's structures, which a learned potential proposed, and with B3LYP-D4's vibrations. Any CCSD(T) is Psi4 1.11's DLPNO, with MP2's correction to the basis limit and ωB97M-V's solvation. The separate reactants are the cluster alone, and the etchant with its waters, each at 1 mol/L but for water, which is pure. Every method's barrier is along the path whose top is the lowest found by ωB97M-V, though it may start from a minimum beside that path, and every method's highest free energy is on that same path, which needn't be the lowest by the other methods. These calculations missed their check against measurements. ωB97M-V's barriers are 13 kJ/mol (17%) off on average for molecules in water, and order 49 of 53 clearly different pairs rightly, but its differences are about as far off as the measured ones are large. Against films' etch rates it's 27 kJ/mol (30%) off for Si, Ge and their compounds, and 44 (54%) too low for metals' oxides. It orders only 24 of 35 clear pairs of films rightly, and wrongly makes nitride faster than silica in dilute HF, and Ge slower than Si in H₂O₂.", "The etchant's parts start together, and the cost of bringing them together from a dilute bath is left out."]}, {"quantity": "the path's highest free energy above the separate reactants at 25 °C, in kJ/mol", "methods_and_checks": ["Each cluster is a free molecule, whose name gives the bond that breaks after a dash, or as atoms 1 and 2 of its SMILES, and one step's rate isn't a film's etch rate. The functionals' values are def2-TZVPD single points by PySCF 2.15.1, in SMD water unless another continuum is named, on B3LYP-D4's structures, which a learned potential proposed, and with B3LYP-D4's vibrations. Any CCSD(T) is Psi4 1.11's DLPNO, with MP2's correction to the basis limit and ωB97M-V's solvation. The separate reactants are the cluster alone, and the etchant with its waters, each at 1 mol/L but for water, which is pure. Every method's barrier is along the path whose top is the lowest found by ωB97M-V, though it may start from a minimum beside that path, and every method's highest free energy is on that same path, which needn't be the lowest by the other methods. These calculations missed their check against measurements. ωB97M-V's barriers are 13 kJ/mol (17%) off on average for molecules in water, and order 49 of 53 clearly different pairs rightly, but its differences are about as far off as the measured ones are large. Against films' etch rates it's 27 kJ/mol (30%) off for Si, Ge and their compounds, and 44 (54%) too low for metals' oxides. It orders only 24 of 35 clear pairs of films rightly, and wrongly makes nitride faster than silica in dilute HF, and Ge slower than Si in H₂O₂.", "The etchant's parts start together, and the cost of bringing them together from a dilute bath is left out."], "members": [{"member": "Si(NH₂)₃–NH₂", "ωB97M-V": -8.5, "PBE0-D3(BJ)": -12.1, "r²SCAN-D4": -16.7, "LC-ωPBE-D3(BJ)": -13.1, "ωB97M-V in C-PCM": 12.5}, {"member": "Si(NH₂)₃–NHSiH₃", "ωB97M-V": 5.8, "PBE0-D3(BJ)": 3.6, "r²SCAN-D4": -1.4, "LC-ωPBE-D3(BJ)": 2.2, "ωB97M-V in C-PCM": 26.4}, {"member": "Si(NH₂)₃–N(SiH₃)₂", "ωB97M-V": 3.9, "PBE0-D3(BJ)": 3.3, "r²SCAN-D4": -1.9, "LC-ωPBE-D3(BJ)": 1.1, "ωB97M-V in C-PCM": 14.5}], "agreement": {"margin": 4.0, "all methods": {"on_each_member's_sign": {"agree": 0, "disagree": 1, "too_close_to_tell": 2}, "on_each_pair's_order": {"agree": 1, "disagree": 0, "too_close_to_tell": 2}}, "PBE0-D3(BJ) against ωB97M-V": {"on_each_member's_sign": {"agree": 1, "disagree": 0, "too_close_to_tell": 2}, "on_each_pair's_order": {"agree": 2, "disagree": 0, "too_close_to_tell": 1}, "mean_difference": -2.13, "mean_absolute_difference_as_percent_of_the_mean_size": 35.2, "mean_absolute_difference_in_changes_between_members_as_percent_of_their_mean_size": 21.0}, "r²SCAN-D4 against ωB97M-V": {"on_each_member's_sign": {"agree": 1, "disagree": 0, "too_close_to_tell": 2}, "on_each_pair's_order": {"agree": 2, "disagree": 0, "too_close_to_tell": 1}, "mean_difference": -7.07, "mean_absolute_difference_as_percent_of_the_mean_size": 116.5, "mean_absolute_difference_in_changes_between_members_as_percent_of_their_mean_size": 16.8}, "LC-ωPBE-D3(BJ) against ωB97M-V": {"on_each_member's_sign": {"agree": 1, "disagree": 0, "too_close_to_tell": 2}, "on_each_pair's_order": {"agree": 2, "disagree": 0, "too_close_to_tell": 1}, "mean_difference": -3.67, "mean_absolute_difference_as_percent_of_the_mean_size": 60.4, "mean_absolute_difference_in_changes_between_members_as_percent_of_their_mean_size": 12.6}, "ωB97M-V in C-PCM against ωB97M-V": {"on_each_member's_sign": {"agree": 1, "disagree": 1, "too_close_to_tell": 1}, "on_each_pair's_order": {"agree": 1, "disagree": 0, "too_close_to_tell": 2}, "mean_difference": 17.4, "mean_absolute_difference_as_percent_of_the_mean_size": 286.8, "mean_absolute_difference_in_changes_between_members_as_percent_of_their_mean_size": 72.7}}}]}